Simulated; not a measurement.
{"series": "Pairs of an interstitial Na with a defect on a site of Si in silicon, at the charge -1", "what_changes": "the partner", "about": "These values are gathered from the members' own records, and the series may have further members that aren't given here. A pair of members is compared in the methods that have both. The methods disagree on it if two put it in opposite orders, each by more than any stated margin, and it's otherwise too close to tell if one is within that margin. Signs are counted likewise. A percentage is null where the mean size is within the margin. Agreement between methods doesn't show that they're right.", "quantities": [{"quantity": "the relaxation volume with the Fermi level tied to the valence band's edge, in Å³", "methods_and_checks": ["Plane-wave PAW DFT, from supercells' stresses, with each method on its own lattice. Against measurements, and as a share of their mean size, HSE06 missed the volumes of 12 dopants in Si, Ge, GaAs and diamond by 20% on average, the pressure shifts of 16 levels in Si, Ge, GaAs and InP by 19%, and the traceless dipoles of 6 defects in Si and diamond by 26%, with every clear sign right. Most of those levels' shifts are largely the band's own. No other host was checked, and so no oxide or nitride."], "members": [{"member": "Au on a site of Si", "HSE06": 17.3, "DD-r²SCAN": 17.1, "r²SCAN": 17.3}, {"member": "Pt on a site of Si", "HSE06": 12.2, "DD-r²SCAN": 12.3, "r²SCAN": 12.5}, {"member": "Zn on a site of Si", "HSE06": 16.2, "DD-r²SCAN": 15.5, "r²SCAN": 15.5}], "agreement": {"margin": 0.7, "all methods": {"on_each_member's_sign": {"agree": 3, "disagree": 0}, "on_each_pair's_order": {"agree": 3, "disagree": 0}}, "DD-r²SCAN against HSE06": {"on_each_member's_sign": {"agree": 3, "disagree": 0}, "on_each_pair's_order": {"agree": 3, "disagree": 0}, "mean_difference": -0.267, "mean_absolute_difference_as_percent_of_the_mean_size": 2.2, "mean_absolute_difference_in_changes_between_members_as_percent_of_their_mean_size": 15.7}, "r²SCAN against HSE06": {"on_each_member's_sign": {"agree": 3, "disagree": 0}, "on_each_pair's_order": {"agree": 3, "disagree": 0}, "mean_difference": -0.133, "mean_absolute_difference_as_percent_of_the_mean_size": 2.2, "mean_absolute_difference_in_changes_between_members_as_percent_of_their_mean_size": 19.6}}}]}